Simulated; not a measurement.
{"formula": "Ru4Al3P", "space_group": "Pmmm", "property": "plasma frequency and Fermi velocity", "method": {"name": "r²SCAN", "program": "The DFT code and BoltzTraP2 26.3.1", "known_error": "In our tests on 28 metals, its plasma frequencies missed the measured ones by 13% in the median and were mostly too high, most of all in the magnets Fe and FeSn, at 1.7 and 2.6 times the measured."}, "notes": ["BoltzTraP2 interpolated the bands from 2208 irreducible k-points. The sums over the Fermi surface are at 300 K, without spin–orbit coupling. The plasma frequency is Drude's, unscreened. All electrons are taken to have one mean free path λ, which isn't calculated. Correlations that make electrons heavier are left out."], "structure": {"cell": {"a": 2.952, "b": 4.203, "c": 8.33}, "sites": [["Ru", "1a", 0, 0, 0], ["Ru", "1c", 0, 0, 0.5], ["Ru", "2r", 0, 0.5, 0.2714], ["Al", "1f", 0.5, 0.5, 0], ["Al", "2s", 0.5, 0, 0.2433], ["P", "1h", 0.5, 0.5, 0.5]], "relaxed_in": "r²SCAN", "starting_structure": "a guess, made by putting other elements into another crystal's structure, and relaxing or resizing it with learned potentials"}, "values": {"plasma_frequency_eV": 5.69, "rms_fermi_velocity_1e5_m_per_s": 6.0, "resistivity_times_mean_free_path_1e-16_ohm_m2": 10.8, "lowest_plasma_frequency_eV": 4.88, "highest_plasma_frequency_eV": 6.16, "resistivity_times_mean_free_path_along_best_axis_1e-16_ohm_m2": 9.1, "resistivity_times_mean_free_path_along_worst_axis_1e-16_ohm_m2": 14.4}, "ground_state": {"method": "r²SCAN", "program": "dft", "energy_above_hull_meV_per_atom": 10, "magnetic_order": "none"}, "notes_on_the_results": {"notes": ["The plasma frequency is 6.16 eV along a, 5.96 along b and 4.88 along c, with a root mean square of 5.69. On their own k-mesh, these sums have 0.45 states per eV and atom at the Fermi level.", "The resistivity times λ is 9.10 × 10⁻¹⁶ Ω m² along a, 10.2 along b and 14.4 along c, with a harmonic mean of 10.8."]}, "run_times": {"this_property": ["r²SCAN single point with band energies (8 atoms, 420 k-points, bands at 138 k-points): 15 s on 4 vCPUs (AMD EPYC).", "r²SCAN single point with band energies, 7 runs (8 atoms, 420 k-points): from 6 s (bands at 336 k-points) to 11 s (bands at 1,104 k-points) on 16 vCPUs (AMD EPYC), summing to 62 s.", "BoltzTraP2, band interpolation and Boltzmann transport, 4 runs (8 atoms, 7 bands): from 11 s (138 irreducible k-points) to 39 s (2,208 irreducible k-points) on 4 vCPUs (AMD EPYC), summing to 76 s.", "Together these used 23 vCPU-minutes."]}}